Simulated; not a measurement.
{"series": "The size of Si on a site of C in crystals with a gap, at the charge +1", "what_changes": "the host", "about": "These values are gathered from the members' own records, and the series may have further members that aren't given here. A pair of members is compared in the methods that have both. The methods disagree on it if two put it in opposite orders, each by more than any stated margin, and it's otherwise too close to tell if one is within that margin. Signs are counted likewise. A percentage is null where the mean size is within the margin. Agreement between methods doesn't show that they're right.", "quantities": [{"quantity": "the relaxation volume with the Fermi level tied to the conduction band's edge, in Å³", "methods_and_checks": ["Plane-wave PAW DFT, from supercells' stresses, with each method on its own lattice. Against measurements, and as a share of their mean size, HSE06 missed the volumes of 12 dopants in Si, Ge, GaAs and diamond by 20% on average, the pressure shifts of 16 levels in Si, Ge, GaAs and InP by 19%, and the traceless dipoles of 6 defects in Si and diamond by 26%, with every clear sign right. Most of those levels' shifts are largely the band's own. No other host was checked, and so no oxide or nitride."], "members": [{"member": "3C-SiC", "HSE06": 14.1, "DD-r²SCAN": 14.4, "r²SCAN": 14.5}, {"member": "4H-SiC", "HSE06": 14.9, "DD-r²SCAN": 15.1, "r²SCAN": 15.4}], "agreement": {"margin": 0.7, "all methods": {"on_each_member's_sign": {"agree": 2, "disagree": 0}, "on_each_pair's_order": {"agree": 0, "disagree": 0, "too_close_to_tell": 1}}, "DD-r²SCAN against HSE06": {"on_each_member's_sign": {"agree": 2, "disagree": 0}, "on_each_pair's_order": {"agree": 0, "disagree": 0, "too_close_to_tell": 1}, "mean_difference": 0.25, "mean_absolute_difference_as_percent_of_the_mean_size": 1.7, "mean_absolute_difference_in_changes_between_members_as_percent_of_their_mean_size": 12.5}, "r²SCAN against HSE06": {"on_each_member's_sign": {"agree": 2, "disagree": 0}, "on_each_pair's_order": {"agree": 1, "disagree": 0}, "mean_difference": 0.45, "mean_absolute_difference_as_percent_of_the_mean_size": 3.1, "mean_absolute_difference_in_changes_between_members_as_percent_of_their_mean_size": 12.5}}}]}